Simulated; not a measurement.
{"formula": "Hf5Ir2In4", "space_group": "Pbam", "property": "plasma frequency and Fermi velocity", "method": {"name": "r²SCAN", "program": "The DFT code and BoltzTraP2 26.3.1", "known_error": "In our tests on 28 metals, its plasma frequencies missed the measured ones by 13% in the median and were mostly too high, most of all in the magnets Fe and FeSn, at 1.7 and 2.6 times the measured."}, "notes": ["BoltzTraP2 interpolated the bands from 240 irreducible k-points. The sums over the Fermi surface are at 300 K, without spin–orbit coupling. The plasma frequency is Drude's, unscreened. All electrons are taken to have one mean free path λ, which isn't calculated. Correlations that make electrons heavier are left out."], "structure": {"cell": {"a": 7.605, "b": 17.437, "c": 3.358}, "sites": [["Hf", "2a", 0, 0, 0], ["Hf", "4g", 0.1404, 0.4197, 0], ["Hf", "4g", 0.2359, 0.7232, 0], ["Ir", "4h", 0.0531, 0.3071, 0.5], ["In", "4h", 0.0562, 0.8519, 0.5], ["In", "4h", 0.1979, 0.5663, 0.5]], "relaxed_in": "r²SCAN", "starting_structure": "a guess, made by putting other elements into another crystal's structure, and relaxing or resizing it with learned potentials"}, "values": {"plasma_frequency_eV": 2.91, "rms_fermi_velocity_1e5_m_per_s": 5.37, "resistivity_times_mean_free_path_1e-16_ohm_m2": 32.9, "lowest_plasma_frequency_eV": 1.28, "highest_plasma_frequency_eV": 4.53, "resistivity_times_mean_free_path_along_best_axis_1e-16_ohm_m2": 14.4, "resistivity_times_mean_free_path_along_worst_axis_1e-16_ohm_m2": 134}, "ground_state": {"method": "r²SCAN", "program": "dft", "energy_above_hull_meV_per_atom": 0, "magnetic_order": "none"}, "notes_on_the_results": {"notes": ["The plasma frequency is 4.53 eV along c, 1.79 along a and 1.28 along b, with a root mean square of 2.91. On their own k-mesh, these sums have 0.23 states per eV and atom at the Fermi level.", "The resistivity times λ is 14.4 × 10⁻¹⁶ Ω m² along c, 70.5 along a and 134 along b, with a harmonic mean of 32.9."]}, "run_times": {"this_property": ["r²SCAN single point with band energies, 5 runs (22 atoms, 112 k-points): from 39 s (bands at 45 k-points) to 2.7 min (bands at 320 k-points) on 16 vCPUs, summing to 8.8 min.", "BoltzTraP2, band interpolation and Boltzmann transport, 3 runs (22 atoms, 11 bands): from 2 s (45 irreducible k-points) to 3 s (240 irreducible k-points) on 4 vCPUs (AMD EPYC), summing to 8 s.", "Together these used 2.3 vCPU-hours."]}}